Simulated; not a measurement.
{"subject": "Diffusion of Cu in place of N, with one N vacancy, along the Σ5 (310)[001] symmetric tilt boundary of TiN (rock salt)", "series": ["Vacancies, alone or with a guest, diffusing along the Σ5 (310)[001] symmetric tilt boundary of TiN (rock salt), in which the moving element changes", "Diffusion of Cu in place of N, with one N vacancy, along grain boundaries of TiN (rock salt), in which the boundary changes"], "method": "Plane-wave PAW r²SCAN, at a cutoff of 510 eV, with no spin–orbit coupling, zero-point energy, tunnelling or entropy. The periodic cell has 152 sites and one defect, 7.9 Å from its images. Its size is fixed, as are the atoms at its second boundary, 13.4 Å away. The perfect crystal's cell has 128 sites, and meshes that are about as dense. A learned potential proposed the defect's forms and the hops between them, some of several atoms at once, within about 4.5 Å of the boundary. An optimiser of ours then relaxed on r²SCAN's forces the forms that might be lowest, and the forms and saddles of the lowest routes, aiming at 0.03 eV/Å, on 6 k-points and with a Gaussian smearing of 0.25 eV. Those runs had no spin. It passed by those of the host's hops that the potential, corrected by the case's DFT results, put about 0.3 eV or more under their route's top. Each relaxed hop was traced from end to end, in steps that move no atom by more than about 1 Å, so a short one may have no points but its ends and its top. No frequencies were calculated. Each energy is a single point on 36 k-points, with a search for lower electronic states, extrapolated from a smearing of 0.15 eV. There the program solves a few k-points and interpolates to the rest, and the search's trials take a coarser mesh. The other methods are such single points on r²SCAN's deciding structures, on 36 k-points, scaled to their own volume of TiN: PBEsol (480 eV, lengths × 0.9931) and RPBE (480 eV, lengths × 1.01). Lengths, charges and moments are r²SCAN's. A route is a chain of hops that carries Cu on without end, at least partly along the named direction, and its migration barrier is its highest point over that defect's lowest form. A guest and its vacancy or extra atom travel together, within about half the cell's width, so routes on which they part are left out. Of the host's atoms only N was sent from site to site, so forms and routes with antisites weren't sought, though any that turned up count. They could raise or lower the barrier. Each migration barrier counts from the lowest state in its own cell, so where the boundary binds the mover it can have a higher one than the crystal and still carry more.", "known_errors": "In random cases without a gap, a second search, twice as hard and on another potential, changed the easiest direction's value by 0.03 eV on average (2% of the mean value), and by over 0.1 eV in 4 of 32, and the other direction's by 0.02 eV on average (1% of the mean value), and by over 0.1 eV in 3 of 32. In tests, mostly of metals' grain boundaries, a new search in a cell of about twice the area changed the easiest direction's value by 0.15 eV on average (8% of the mean value), and by over 0.1 eV in 7 of 12, and the other direction's by 0.13 eV on average (6% of the mean value), and by over 0.1 eV in 3 of 11. One ordered boundary or interface at 0 K isn't a real one, which is more disordered and has many routes.", "lab_check": "Too few measurements could be compared to pass or fail our migration barriers in conducting compounds. The mean error of r²SCAN was 1.56 eV for 3 loosely measured activation energies of guests in films of TiN (205% of their size, with all of ours too high). Such measurements disagree widely, and a film may have open gaps between its grains.", "clean_boundary": {"method": "r²SCAN", "crystal": "rock salt", "sigma": 5, "disorientation_deg": 36.87, "energy_J_m2": 1.994, "excess_volume_A": 0.64, "work_of_separation_J_m2": 2.0, "roomiest_hole_radius_A": 2.1, "roomiest_hole_radius_in_the_bulk_A": 1.83, "repeat_in_coincidence_cells": 1, "found_by": "A search of 609 trials on interatomic potentials, ranked by the learned PET-MAD, varied the grains' slide, the boundary's number of atoms and its repeat, at the crystal's composition. r²SCAN relaxed the lowest candidates, and this is the lowest of those that ended soundly, or the simplest that ties with it. Another form lies within 3% of its energy."}, "doubts": ["Some of these results are doubtful; see the notes after them."], "in_the_perfect_crystal": [{"defect": "Cu in place of N, with one N vacancy", "searched": {"PET-MAD": {"starts": 20, "forms": 8, "paths": 25}, "r²SCAN": {"forms": 5, "paths": 2}}, "forms": [{"form": "A", "Cu": {"neighbours_A": {"Ti": [2.28, 2.29, 2.29, 2.29, 2.29, 2.29]}, "next_atom_beyond_those_A": 3.01, "Voronoi_volume_A3": 11.6, "from_the_nearest_N_site_A": 0.0}, "emptiest_N_site_before_it_was_emptied": {"neighbours_A": {"Ti": [2.12, 2.12, 2.12, 2.12, 2.12, 2.12]}, "next_atom_beyond_those_A": 2.99, "Voronoi_volume_A3": 9.5}, "nearest_atom_to_that_site_now_A": 2.18, "Cu_to_that_A": 6.69, "over_the_lowest_form_eV": {"r²SCAN": 0.0}}, {"form": "B", "Cu": {"neighbours_A": {"Ti": [2.28, 2.28, 2.29, 2.29, 2.29, 2.29]}, "next_atom_beyond_those_A": 3.0, "Voronoi_volume_A3": 11.6, "from_the_nearest_N_site_A": 0.0}, "emptiest_N_site_before_it_was_emptied": {"neighbours_A": {"Ti": [2.12, 2.12, 2.12, 2.12, 2.12, 2.12]}, "next_atom_beyond_those_A": 2.99, "Voronoi_volume_A3": 9.5}, "nearest_atom_to_that_site_now_A": 2.18, "Cu_to_that_A": 5.18, "over_the_lowest_form_eV": {"r²SCAN": 0.02}}, {"form": "C", "Cu": {"neighbours_A": {"Ti": [2.28, 2.28, 2.28, 2.29, 2.29, 2.29]}, "next_atom_beyond_those_A": 3.01, "Voronoi_volume_A3": 11.6, "from_the_nearest_N_site_A": 0.0}, "emptiest_N_site_before_it_was_emptied": {"neighbours_A": {"Ti": [2.12, 2.12, 2.12, 2.12, 2.12, 2.12]}, "next_atom_beyond_those_A": 2.99, "Voronoi_volume_A3": 9.5}, "nearest_atom_to_that_site_now_A": 2.18, "Cu_to_that_A": 7.33, "over_the_lowest_form_eV": {"r²SCAN": 0.05}}, {"form": "D", "Cu": {"neighbours_A": {"Ti": [2.26, 2.26, 2.28, 2.28, 2.34, 2.34]}, "next_atom_beyond_those_A": 2.96, "Voronoi_volume_A3": 11.8, "from_the_nearest_N_site_A": 0.09, "Bader_charge_e": -1.22}, "emptiest_N_site_before_it_was_emptied": {"neighbours_A": {"Ti": [2.12, 2.12, 2.12, 2.12, 2.12, 2.12]}, "next_atom_beyond_those_A": 2.99, "Voronoi_volume_A3": 9.5}, "nearest_atom_to_that_site_now_A": 2.17, "Cu_to_that_A": 2.9, "over_the_lowest_form_eV": {"r²SCAN": 0.09}}], "main_hops": [{"hop": 1, "between_forms": ["D", "D"], "atoms_that_move_A": [["Cu", 2.81]], "Cu_at_the_top": {"neighbours_A": {"Ti": [2.1, 2.1, 2.35, 2.35], "N": [2.11, 2.11]}, "next_atom_beyond_those_A": 3.07, "Voronoi_volume_A3": 12.3, "Bader_charge_e": -0.86}, "top_over_its_two_ends_eV": {"r²SCAN": [1.81, 1.81]}, "top_over_the_lowest_form_eV": {"r²SCAN": 1.9}}, {"hop": 2, "between_forms": ["D", "D"], "atoms_that_move_A": [["N", 3.0]], "N_at_the_top": {"neighbours_A": {"Ti": [1.87, 1.91, 2.02, 2.35], "Cu": [1.89], "N": [2.4]}, "next_atom_beyond_those_A": 3.16, "Voronoi_volume_A3": 10.4, "Bader_charge_e": -1.61}, "top_over_its_two_ends_eV": {"r²SCAN": [2.82, 2.82]}, "top_over_the_lowest_form_eV": {"r²SCAN": 2.92}}], "lowest_route_in_any_direction": {"hops_in_a_repeat": 4, "repeat_A": 3.0, "highest_hop": 2, "migration_barrier_eV": {"r²SCAN": 2.92, "PBEsol": 2.84, "RPBE": 2.56}}}], "at_the_boundary": [{"defect": "Cu in place of N, with one N vacancy", "searched": {"PET-MAD": {"starts": 112, "forms": 102, "paths": 501}, "r²SCAN": {"forms": 13, "paths": 9, "further_tops_looked_at": 8}}, "forms": [{"form": "A", "Cu": {"height_A": 0.81, "neighbours_A": {"N": [2.26], "Ti": [2.52, 2.53, 2.57, 2.65, 2.65, 2.77, 2.78]}, "next_atom_beyond_those_A": 2.99, "Voronoi_volume_A3": 14.6, "from_the_nearest_N_site_A": 1.34, "Bader_charge_e": -1.37}, "emptiest_N_site_before_it_was_emptied": {"height_A": 0.65, "neighbours_A": {"Ti": [2.05, 2.06, 2.12, 2.12, 2.24]}, "next_atom_beyond_those_A": 2.83, "Voronoi_volume_A3": 11.2}, "nearest_atom_to_that_site_now_A": 1.72, "Cu_to_that_A": 1.72, "over_the_lowest_form_eV": {"r²SCAN": 0.0}}, {"form": "B", "Cu": {"height_A": 0.92, "neighbours_A": {"N": [1.97]}, "next_atom_beyond_those_A": 2.41, "Voronoi_volume_A3": 13.7, "from_the_nearest_N_site_A": 1.31, "Bader_charge_e": -1.23}, "emptiest_N_site_before_it_was_emptied": {"height_A": 0.65, "neighbours_A": {"Ti": [2.05, 2.06, 2.12, 2.12, 2.24]}, "next_atom_beyond_those_A": 2.83, "Voronoi_volume_A3": 11.2}, "nearest_atom_to_that_site_now_A": 2.21, "Cu_to_that_A": 2.21, "over_the_lowest_form_eV": {"r²SCAN": 0.36}}, {"form": "C", "Cu": {"height_A": 1.02, "neighbours_A": {"N": [1.96, 2.17]}, "next_atom_beyond_those_A": 2.39, "Voronoi_volume_A3": 12.2, "from_the_nearest_N_site_A": 1.17, "Bader_charge_e": -0.77}, "emptiest_N_site_before_it_was_emptied": {"height_A": 0.65, "neighbours_A": {"Ti": [2.05, 2.06, 2.12, 2.12, 2.24]}, "next_atom_beyond_those_A": 2.83, "Voronoi_volume_A3": 11.2}, "nearest_atom_to_that_site_now_A": 2.14, "Cu_to_that_A": 4.66, "over_the_lowest_form_eV": {"r²SCAN": 0.82}}, {"form": "D", "Cu": {"height_A": 0.34, "neighbours_A": {"N": [1.88]}, "next_atom_beyond_those_A": 2.35, "Voronoi_volume_A3": 13.2, "from_the_nearest_N_site_A": 1.25, "Bader_charge_e": -0.78}, "emptiest_N_site_before_it_was_emptied": {"height_A": 2.11, "neighbours_A": {"Ti": [2.05, 2.06, 2.06, 2.12, 2.12]}, "next_atom_beyond_those_A": 2.83, "Voronoi_volume_A3": 10.8}, "nearest_atom_to_that_site_now_A": 1.96, "Cu_to_that_A": 4.59, "over_the_lowest_form_eV": {"r²SCAN": 1.22}}, {"form": "E", "Cu": {"height_A": 0.33, "neighbours_A": {"N": [1.88]}, "next_atom_beyond_those_A": 2.42, "Voronoi_volume_A3": 13.6, "from_the_nearest_N_site_A": 1.18, "Bader_charge_e": -0.9}, "emptiest_N_site_before_it_was_emptied": {"height_A": 1.18, "neighbours_A": {"Ti": [2.08, 2.09, 2.12, 2.12, 2.25, 2.29]}, "next_atom_beyond_those_A": 2.99, "Voronoi_volume_A3": 10.3}, "nearest_atom_to_that_site_now_A": 2.01, "Cu_to_that_A": 2.94, "over_the_lowest_form_eV": {"r²SCAN": 1.39}}, {"form": "F", "Cu": {"height_A": 0.41, "neighbours_A": {"N": [1.85]}, "next_atom_beyond_those_A": 2.34, "Voronoi_volume_A3": 13.0, "from_the_nearest_N_site_A": 1.34, "Bader_charge_e": -0.76}, "emptiest_N_site_before_it_was_emptied": {"height_A": 2.11, "neighbours_A": {"Ti": [2.05, 2.06, 2.06, 2.12, 2.12]}, "next_atom_beyond_those_A": 2.83, "Voronoi_volume_A3": 10.8}, "nearest_atom_to_that_site_now_A": 2.04, "Cu_to_that_A": 4.36, "over_the_lowest_form_eV": {"r²SCAN": 1.41}}], "main_hops": [{"hop": 1, "between_forms": ["B", "F"], "atoms_that_move_A": [["Cu", 3.29]], "Cu_at_the_top": {"height_A": 0.6, "neighbours_A": {"Ti": [2.28, 2.3, 2.41, 2.41]}, "next_atom_beyond_those_A": 2.9, "Voronoi_volume_A3": 15.6, "Bader_charge_e": -0.9}, "top_over_its_two_ends_eV": {"r²SCAN": [2.42, 1.38]}, "top_over_the_lowest_form_eV": {"r²SCAN": 2.78}}, {"hop": 2, "between_forms": ["E", "F"], "atoms_that_move_A": [["N", 4.02]], "N_at_the_top": {"height_A": 1.13, "neighbours_A": {"Ti": [1.95, 2.02, 2.04]}, "next_atom_beyond_those_A": 2.64, "Voronoi_volume_A3": 12.4, "Bader_charge_e": -1.68}, "top_over_its_two_ends_eV": {"r²SCAN": [2.18, 2.17]}, "top_over_the_lowest_form_eV": {"r²SCAN": 3.57}}, {"hop": 3, "between_forms": ["D", "C"], "atoms_that_move_A": [["Cu", 4.29]], "Cu_at_the_top": {"height_A": 0.01, "neighbours_A": {"N": [1.79], "Ti": [2.15, 2.33, 2.38]}, "next_atom_beyond_those_A": 2.5, "Voronoi_volume_A3": 13.0, "Bader_charge_e": -0.37}, "top_over_its_two_ends_eV": {"r²SCAN": [3.3, 3.7]}, "top_over_the_lowest_form_eV": {"r²SCAN": 4.52}}], "lowest_route_along_[001]": {"hops_in_a_repeat": 5, "repeat_A": {"[001]": 4.23, "[1-30]": 0.0}, "highest_hop": 3, "migration_barrier_eV": {"r²SCAN": 4.52, "PBEsol": 4.66, "RPBE": 4.31}}, "lowest_route_along_[1-30]": {"hops_in_a_repeat": 12, "repeat_A": {"[001]": 0.0, "[1-30]": 6.69}, "highest_hop": 2, "migration_barrier_eV": {"r²SCAN": 3.57, "PBEsol": 3.61, "RPBE": 3.33}}}], "result": {"in the perfect crystal": {"migration_barrier_eV": {"r²SCAN": 2.92, "PBEsol": 2.84, "RPBE": 2.56}}, "along [001]": {"migration_barrier_eV": {"r²SCAN": 4.52, "PBEsol": 4.66, "RPBE": 4.31}}, "along [1-30]": {"migration_barrier_eV": {"r²SCAN": 3.57, "PBEsol": 3.61, "RPBE": 3.33}}, "segregation_energy_eV_negative_if_bound": {"r²SCAN": -4.41, "PBEsol": -4.42, "RPBE": -4.1}, "easiest_top_over_the_lowest_state_in_the_perfect_crystal_eV": {"r²SCAN": -0.83, "PBEsol": -0.81, "RPBE": -0.77}, "easiest_direction_less_the_perfect_crystal_eV": {"r²SCAN": 0.66, "PBEsol": 0.77, "RPBE": 0.77}, "agreement": "The methods agree on the sign. In r²SCAN, PBEsol and RPBE the migration barrier is higher along the boundary. They span 0.11 eV, or 14% of the largest.", "with_the_segregation_energy_counted": {"about": "That difference plus the segregation energy is the change in the activation energy of the flux that this defect carries, while it's dilute and in equilibrium with the perfect crystal. A strongly bound one soon fills its sites, and then gains less. Another defect may carry more.", "easiest_direction_less_the_perfect_crystal_eV": {"r²SCAN": -3.75, "PBEsol": -3.65, "RPBE": -3.34}, "agreement": "The methods agree on the sign. In r²SCAN, PBEsol and RPBE that flux has a lower activation energy along the boundary. They span 0.41 eV, or 11% of the largest."}, "log10_rates": {"about": "The common logarithm of (kT/h) exp(−E/kT), per second, with that migration barrier as E. The prefactor is assumed, and entropies and correlation are left out, so it may be off by a few powers of ten. It's for a defect that is already there.", "at_100_C": {"easiest direction": {"r²SCAN": -35.3, "PBEsol": -35.9, "RPBE": -32.1, "spread": 3.8}, "perfect crystal": {"r²SCAN": -26.5, "PBEsol": -25.5, "RPBE": -21.7, "spread": 4.8}}, "at_400_C": {"easiest direction": {"r²SCAN": -13.6, "PBEsol": -13.9, "RPBE": -11.8, "spread": 2.1}, "perfect crystal": {"r²SCAN": -8.7, "PBEsol": -8.1, "RPBE": -6.0, "spread": 2.7}}}}, "structures": {"of": "Cu in place of N, with one N vacancy, at the boundary, relaxed in r²SCAN", "cell_A": [[4.2322, 6.6917, 0.0], [-4.2322, 6.6917, 0.0], [0.0, 0.0, 26.7021]], "boundary_at_z_A": 13.35, "symbols": "Ti Ti Ti Ti Ti Ti Ti Ti N N N N N N N N Ti Ti Ti Ti Ti Ti Ti Ti Ti Ti Ti Ti Ti Ti Ti Ti Ti Ti Ti Ti Ti Ti Ti Ti Ti Ti Ti Ti Ti Ti Ti Ti Ti Ti Ti Ti Ti Ti Ti Ti Ti Ti Ti Ti Ti Ti Ti Ti Ti Ti Ti Ti Ti Ti Ti Ti Ti Ti Ti Ti Ti Ti Ti Ti Ti Ti Ti Ti N N N N N N N N N N N N N N N N N N N N N N N N N N N N N N N N N N N N N N N N N N N N N N N N N N N N N N N N N N N N N N N N N N Cu", "lowest_form_A": [[0.0, 6.26, 0.69], [2.12, 4.11, 1.06], [2.12, 0.76, 25.64], [0.0, 2.92, 26.01], [0.0, 12.96, 0.69], [2.12, 10.8, 1.06], [2.12, 7.46, 25.64], [0.0, 9.61, 26.01], [2.12, 6.31, 0.65], [0.0, 4.24, 1.18], [0.0, 0.9, 25.52], [2.12, 2.97, 26.06], [2.12, 13.0, 0.65], [0.0, 10.93, 1.18], [0.0, 7.59, 25.52], [2.12, 9.66, 26.06], [0.0, 2.38, 2.15], [2.12, 0.33, 2.57], [-0.0, 5.0, 3.3], [2.12, 3.01, 4.05], [0.0, 0.93, 4.64], [2.12, 5.67, 5.36], [-0.01, 3.62, 5.98], [2.12, 1.62, 6.7], [0.0, 6.3, 7.36], [2.12, 4.27, 7.99], [0.02, 2.3, 8.71], [2.12, 0.24, 9.28], [-0.02, 4.94, 10.12], [2.12, 3.01, 10.64], [-0.14, 0.86, 11.22], [2.12, 5.77, 12.25], [0.08, 3.47, 12.67], [-0.13, 0.52, 13.97], [2.12, 2.67, 14.67], [-0.03, 4.41, 15.5], [2.12, 6.4, 15.97], [0.0, 1.75, 16.6], [2.12, 3.73, 17.41], [0.0, 5.81, 17.97], [2.12, 1.07, 18.68], [-0.0, 3.08, 19.34], [2.12, 5.08, 20.01], [-0.0, 0.37, 20.71], [2.12, 2.41, 21.34], [0.0, 4.35, 22.06], [2.12, 6.42, 22.64], [0.0, 1.71, 23.39], [2.12, 3.71, 24.13], [0.0, 5.75, 24.54], [-0.0, 9.07, 2.15], [2.12, 7.02, 2.58], [0.0, 11.69, 3.3], [2.12, 9.69, 4.05], [-0.0, 7.62, 4.64], [2.12, 12.35, 5.37], [0.01, 10.32, 5.98], [2.12, 8.31, 6.68], [0.0, 13.0, 7.36], [2.12, 10.98, 8.04], [-0.02, 8.99, 8.71], [2.12, 6.91, 9.26], [0.02, 11.63, 10.12], [2.12, 9.59, 10.73], [0.14, 7.55, 11.22], [2.12, 12.19, 12.12], [-0.08, 10.16, 12.67], [0.13, 7.21, 13.97], [2.12, 9.3, 14.5], [0.03, 11.1, 15.5], [2.12, 13.07, 16.04], [-0.0, 8.44, 16.6], [2.12, 10.42, 17.41], [-0.0, 12.5, 17.97], [2.12, 7.76, 18.7], [0.0, 9.77, 19.34], [2.12, 11.78, 20.0], [0.0, 7.06, 20.71], [2.12, 9.1, 21.34], [0.0, 11.04, 22.06], [2.12, 13.11, 22.64], [-0.0, 8.4, 23.39], [2.12, 10.4, 24.13], [-0.0, 12.44, 24.54], [2.12, 2.34, 2.11], [0.0, 0.31, 2.58], [2.12, 4.99, 3.29], [-0.0, 2.98, 4.02], [2.12, 0.96, 4.66], [-0.0, 5.63, 5.33], [2.12, 3.64, 6.03], [-0.0, 1.62, 6.67], [2.12, 6.29, 7.31], [-0.0, 4.29, 8.03], [2.12, 2.27, 8.7], [0.0, 0.24, 9.34], [2.12, 4.95, 10.07], [0.0, 2.91, 10.71], [-0.0, 5.64, 12.24], [2.12, 3.55, 12.7], [-0.0, 2.52, 14.59], [2.12, 4.45, 15.45], [-0.02, 6.45, 15.89], [2.12, 1.76, 16.63], [-0.0, 3.75, 17.37], [2.12, 5.77, 18.01], [-0.0, 1.08, 18.67], [2.12, 3.07, 19.38], [0.0, 5.08, 20.02], [2.12, 0.4, 20.66], [0.0, 2.38, 21.37], [2.12, 4.38, 22.04], [-0.0, 6.4, 22.67], [2.12, 1.7, 23.4], [0.0, 3.7, 24.12], [2.12, 5.72, 24.58], [2.12, 9.03, 2.11], [-0.0, 7.0, 2.58], [2.12, 11.68, 3.3], [0.0, 9.68, 4.02], [2.12, 7.65, 4.65], [0.0, 12.32, 5.33], [2.12, 10.34, 6.04], [0.0, 8.31, 6.67], [2.12, 12.99, 7.35], [0.0, 10.98, 8.03], [2.12, 8.96, 8.68], [-0.0, 6.94, 9.34], [2.12, 11.64, 10.12], [-0.0, 9.6, 10.71], [2.12, 7.56, 11.24], [0.0, 12.33, 12.24], [2.12, 10.25, 12.69], [2.12, 7.13, 13.97], [0.0, 9.21, 14.59], [2.12, 11.12, 15.43], [0.02, 13.14, 15.89], [2.12, 8.45, 16.64], [0.0, 10.44, 17.37], [2.12, 12.46, 17.99], [0.0, 7.77, 18.67], [2.12, 9.76, 19.37], [-0.0, 11.77, 20.02], [2.12, 7.09, 20.66], [0.0, 9.07, 21.37], [2.12, 11.08, 22.03], [0.0, 13.09, 22.67], [2.12, 8.39, 23.4], [0.0, 10.39, 24.12], [2.12, 12.41, 24.58], [2.12, 1.29, 12.55]], "top_of_the_easiest_route_A": [[0.0, 6.26, 0.69], [2.12, 4.11, 1.06], [2.12, 0.76, 25.64], [0.0, 2.92, 26.01], [0.0, 12.96, 0.69], [2.12, 10.8, 1.06], [2.12, 7.46, 25.64], [0.0, 9.61, 26.01], [2.12, 6.31, 0.65], [0.0, 4.24, 1.18], [0.0, 0.9, 25.52], [2.12, 2.97, 26.06], [2.12, 13.0, 0.65], [0.0, 10.93, 1.18], [0.0, 7.59, 25.52], [2.12, 9.66, 26.06], [-0.0, 2.43, 2.17], [2.12, 0.38, 2.56], [0.0, 5.09, 3.31], [2.12, 3.11, 4.06], [-0.0, 1.06, 4.64], [2.12, 5.82, 5.35], [0.0, 3.79, 5.97], [2.12, 1.82, 6.69], [-0.0, 6.52, 7.35], [2.11, 4.5, 8.01], [0.01, 2.55, 8.7], [2.1, 0.47, 9.22], [-0.02, 5.25, 10.05], [2.1, 3.19, 10.69], [0.0, 1.24, 11.25], [2.12, 6.12, 11.94], [-0.11, 3.99, 12.55], [-0.06, -0.1, 14.02], [2.15, 2.13, 14.09], [0.03, 4.19, 15.5], [2.13, 6.23, 16.03], [0.03, 1.44, 16.76], [2.1, 3.44, 17.4], [0.01, 5.54, 18.01], [2.13, 0.82, 18.74], [0.0, 2.87, 19.38], [2.12, 4.89, 20.05], [0.0, 0.21, 20.71], [2.12, 2.24, 21.37], [0.0, 4.22, 22.08], [2.12, 6.3, 22.67], [0.0, 1.61, 23.43], [2.12, 3.65, 24.13], [0.0, 5.69, 24.57], [-0.0, 9.12, 2.17], [2.12, 7.08, 2.56], [-0.0, 11.78, 3.31], [2.11, 9.81, 4.06], [0.0, 7.75, 4.63], [2.12, 12.51, 5.35], [-0.0, 10.48, 5.98], [2.11, 8.5, 6.67], [0.0, 13.2, 7.34], [2.12, 11.2, 7.98], [-0.02, 9.24, 8.73], [2.15, 7.2, 9.26], [0.01, 11.91, 10.07], [2.1, 9.91, 10.66], [0.08, 7.9, 11.2], [2.12, 12.72, 12.17], [0.19, 10.67, 12.66], [0.1, 6.83, 14.02], [2.08, 9.13, 14.38], [-0.03, 10.79, 15.46], [2.11, 12.84, 15.96], [-0.01, 8.16, 16.66], [2.13, 10.14, 17.39], [-0.0, 12.23, 18.01], [2.11, 7.54, 18.74], [0.0, 9.57, 19.38], [2.12, 11.57, 20.05], [-0.0, 6.9, 20.73], [2.12, 8.94, 21.37], [0.0, 10.91, 22.09], [2.12, 12.99, 22.67], [0.0, 8.3, 23.42], [2.12, 10.34, 24.13], [0.0, 12.38, 24.58], [2.12, 2.39, 2.12], [0.0, 0.38, 2.58], [2.12, 5.08, 3.3], [0.0, 3.1, 4.02], [2.12, 1.09, 4.66], [0.0, 5.78, 5.32], [2.12, 3.82, 6.03], [0.0, 1.81, 6.66], [2.12, 6.49, 7.31], [-0.01, 4.52, 8.0], [2.11, 2.52, 8.71], [0.01, 0.52, 9.32], [2.12, 5.22, 10.04], [-0.04, 3.27, 10.66], [1.63, 1.93, 12.22], [-0.01, 6.01, 12.06], [2.1, 0.1, 14.06], [2.1, 4.06, 15.54], [0.01, 6.18, 15.97], [2.12, 1.46, 16.69], [0.0, 3.49, 17.39], [2.12, 5.53, 18.03], [0.0, 0.84, 18.71], [2.12, 2.86, 19.39], [0.0, 4.89, 20.05], [2.12, 0.22, 20.7], [0.0, 2.22, 21.41], [2.12, 4.25, 22.06], [0.0, 6.28, 22.7], [2.12, 1.6, 23.44], [0.0, 3.62, 24.12], [2.12, 5.65, 24.62], [2.12, 9.09, 2.12], [-0.0, 7.07, 2.57], [2.12, 11.78, 3.3], [-0.0, 9.79, 4.02], [2.12, 7.78, 4.66], [-0.0, 12.47, 5.32], [2.12, 10.51, 6.02], [-0.0, 8.5, 6.67], [2.11, 13.19, 7.32], [-0.0, 11.21, 8.01], [2.11, 9.21, 8.65], [0.0, 7.22, 9.32], [2.12, 11.92, 10.01], [-0.03, 9.91, 10.78], [2.12, 7.95, 11.22], [0.03, 12.66, 12.04], [2.16, 10.58, 12.7], [2.17, 6.92, 14.0], [0.02, 8.94, 14.36], [2.14, 10.82, 15.47], [0.0, 12.84, 16.01], [2.12, 8.2, 16.65], [0.0, 10.18, 17.39], [2.12, 12.2, 18.03], [0.0, 7.54, 18.69], [2.12, 9.56, 19.39], [0.0, 11.57, 20.06], [2.12, 6.91, 20.7], [0.0, 8.91, 21.4], [2.12, 10.94, 22.06], [0.0, 12.97, 22.69], [2.12, 8.29, 23.44], [0.0, 10.32, 24.12], [2.12, 12.34, 24.62], [2.09, 4.66, 13.78]]}, "notes_on_the_results": {"doubts": ["For Cu in place of N, with one N vacancy, at the boundary: at its highest point along [1-30] the two sides have sheared by 0.4 Å, which one defect couldn't do to a wide boundary, so that barrier may depend on the cell's width."]}, "run_times": ["search for forms and paths on the learned potential PET-MAD (151 atoms): 4,192 s on 16 vCPUs (AMD EPYC).", "r²SCAN relaxations of forms, paths and saddles in the DFT code, 34 runs (127 to 151 atoms): 285 to 2,935 s each on 8 vCPUs (AMD EPYC, Intel Xeon).", "search for forms and paths on the learned potential PET-MAD, 12 runs (127 to 151 atoms): 2 to 1,354 s each on 8 vCPUs (AMD EPYC).", "r²SCAN single point, with a search for lower electronic states, in the DFT code, 15 runs (127 to 151 atoms): 28 to 52 s each on one H200.", "PBEsol stresses of the perfect crystal, for its lattice, in the DFT code (2 atoms): 5 s on 16 vCPUs (AMD EPYC).", "PBEsol single point, with a search for lower electronic states, in the DFT code, 6 runs (127 to 151 atoms): 20 to 34 s each on one H200.", "RPBE stresses of the perfect crystal, for its lattice, in the DFT code (2 atoms): 5 s on 16 vCPUs (AMD EPYC).", "RPBE single point, with a search for lower electronic states, in the DFT code, 6 runs (127 to 151 atoms): 19 to 27 s each on one H200.", "r²SCAN single point, with a search for lower electronic states, in the DFT code, 2 runs (128 to 152 atoms): 316 to 600 s each on 16 vCPUs (AMD EPYC).", "PBEsol single point, with a search for lower electronic states, in the DFT code, 2 runs (128 to 152 atoms): 151 to 347 s each on 16 vCPUs (AMD EPYC).", "RPBE single point, with a search for lower electronic states, in the DFT code, 2 runs (128 to 152 atoms): 141 to 306 s each on 16 vCPUs (AMD EPYC)."]}